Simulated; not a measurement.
{"reaction": "CrO2Cl2 + BCl3 → CrO(BCl2O)Cl3", "what": "Addition in the gas: the B–Cl bond of BCl3 adds across Cr=O, with Cl going to Cr.", "about": "One reaction of two uncharged molecules in the gas. The first is a precursor for atomic layer or chemical vapour deposition, a fragment of one or the product of its earlier exchanges, and the other a co-reactant, etchant, by-product or radical that it may meet. Such reactions run where doses overlap, and are only analogues of those on a surface. The reaction was listed by rule, so the same pair may react faster in another way, and its molecules may never have been made. Each is taken as a monomer, though some, such as BH3 and many of Al's, dimerise. Formulas show which atoms are joined, and no multiple bonds.", "method": {"program": "PySCF 2.15.1, in Gaussian basis sets with density fitting. Elements beyond Kr have scalar-relativistic core potentials, and lighter ones no relativity.", "search": "The learned potential OrbMol-v2 searched each molecule's shapes, conformers and spins. It sought the path from random guesses with the bonds half made, and by drawing the free molecules together, and followed each saddle down on both sides. Isomers of one complex are taken to interconvert freely.", "structures": "The lowest few forms of each molecule and the lowest path's saddles were relaxed in ωB97X-D3(BJ), in def2-TZVP with def2-SVP on C and H. So were that path's intermediates, and the reactants' complex and the deepest one where the potential binds them by over 34 kJ/mol, in one whole spin. That functional also gave the harmonic vibrations (by finite differences), the dipoles, the Mayer bond orders and the Hirshfeld charges, whose free atoms are spherical, spin-restricted Hartree–Fock ones.", "energies": "Single points on those structures in def2-TZVPD, with no counterpoise correction. ωB97M-V is the main method, and each molecule has the spin that is lowest in it. Open shells are unrestricted, and so is a singlet saddle, pair's complex or molecule with a partly filled d shell, where ωB97X-D3(BJ) finds that lower. Those states were tested for stability only in that functional, from which the others start. The d⁰ molecules of Cr, Ru and Os were tested too, unless a doubt says otherwise, but are taken as open shells only where all four functionals prefer that by 8 kJ/mol or more, since exact exchange favours it. Other singlet molecules are restricted and untested. r²SCAN has no exact exchange, and usually puts barriers too low. Spin–orbit coupling is left out, but for the levels of free O, OH and halogen atoms, which are from separate first-order PBE0 runs in our DFT code.", "CCSD(T)": "On restricted Hartree–Fock orbitals with a frozen core, in def2-TZVPP, plus MP2's change on going to def2-QZVPP. It isn't extrapolated to a complete basis. Transition metals' outer s and p shells, and the d shells of Ga to Br and In to I, are correlated in these valence bases with no counterpoise correction, which overbinds their saddles and complexes (by up to 26 kJ/mol, or 39%, in a few tests in MP2).", "thermal_terms": "Ideal gases at 1 bar, of rigid rotors with unscaled harmonic vibrations, each in one conformer. The entropy of modes under about 100 cm⁻¹ is damped by Grimme's formula. All the methods share these terms.", "rates": "Transition-state theory from the free reactants over each saddle, with Eckart's tunnelling. That is in series with their meeting, as hard spheres 5 Å across, and with the products' parting, by detailed balance with such a meeting (or for a single product, with its falling apart at kT/h). They're forward rates, in the limit of high pressure, with any complex in a steady state. An error of 10 kJ/mol changes one eightfold at 300 °C. The shared entropies' error can be tenfold too, and isn't in the spread."}, "known_errors": ["Against measurements on small molecules, ωB97M-V missed three of our five marks. Its reaction enthalpies are off by 7 kJ/mol on average (8%) in 27 cases with no transition metal, which passed, and by 20 (24%) in 14 with one, which missed. Its 16 rates of abstraction are off threefold on average, which passed. Its 12 other rates are off twentyfold, and their changes between like cases by 106%, which missed. The worst are its only two of transition metals: Ti(NMe2)4 with NH3 is ten million times too slow, for no known reason, and Fe(CO)4 with H2, which changes spin, 20,000 times too fast. Its 20 activation energies are off by 7 kJ/mol (42%), which missed. In that order CCSD(T), which lacks that Ti case, is off by 6%, 16%, elevenfold, eightfold and 21%. Four more cases have no calculated rate. Nearly all the rates are of silanes and germanes, and none is of Mo, W, Ru, Rh or Ir, nor of an exchange between centres, a silylation, an addition to an oxo or a transfer of O.", "In 47 random cases with a rate, most of them small, a separate search from other random starts gave one over ten times higher in 1 (2%), by 300,000 times, and over ten times lower in 2.", "DFT refines only the potential's lowest saddle for a stage, unless that fails. "], "molecules": {"CrO2Cl2": {"spin": "singlet", "charges_e": ["Cr +0.70"], "dipole_D": 0.34, "symmetry_number": 2}, "BCl3": {"spin": "singlet", "reacting_bonds": ["B–Cl 1.74 Å, order 1.33"], "charges_e": ["B +0.16"], "dipole_D": 0.0, "symmetry_number": 6}, "CrO(BCl2O)Cl3": {"spin": "singlet", "reacting_bonds": ["Cr–Cl 2.18 Å, order 1.12", "B–O 1.36 Å, order 1.19"], "charges_e": ["Cr +0.68", "B +0.21"], "dipole_D": 0.69, "symmetry_number": 1}}, "the_parted_bond_in_the_product": "B–Cl 4.50 Å, order 0.00", "reaction_enthalpy_at_298_K_kJ_mol": {"ωB97M-V": 57.2, "PW6B95-D3(BJ)": 40.1, "PBE0-D3(BJ)": 44.1, "r²SCAN-D4": 31.2, "CCSD(T)": 68.1, "range": "36.9 kJ/mol, 77% of their mean size", "signs": "agree"}, "of_which_zero_point_kJ_mol": 2.6, "reaction_entropy_at_298_K_J_mol_K": -156.2, "ωB97M-V_reaction_free_energy_at_1_bar_kJ_mol": {"100 °C": 116.6, "200 °C": 133.6, "300 °C": 150.6, "400 °C": 167.6}, "paths": [{"whole_spin": "singlet", "tries": 192, "path": "The lowest found. A lower one may exist.", "stages": [{"saddle_between": "the reactants' complex and an intermediate with both the old and the new bonds, by descents in DFT", "imaginary_mode_cm-1": "34i", "enthalpy_over_the_free_reactants_at_298_K_kJ_mol": {"ωB97M-V": 65.1, "PW6B95-D3(BJ)": 49.7, "PBE0-D3(BJ)": 48.4, "r²SCAN-D4": 39.0, "CCSD(T)": 67.1, "range": "28.1 kJ/mol, 52% of their mean size", "signs": "agree"}, "of_which_zero_point_kJ_mol": 2.8, "entropy_at_298_K_J_mol_K": -178.9, "parting": ["B–Cl 2.00 Å, order 0.68"], "forming": ["Cr–Cl 2.41 Å, order 0.74", "B–O 1.48 Å, order 0.83"], "charge_on_the_first_reactants_atoms_e": 0.1, "structure_Å": "Cr 0.00 0.00 0.00; Cl -1.44 -0.57 1.50; Cl 1.48 0.42 1.45; O -0.44 1.34 -0.52; O 0.95 -0.73 -1.16; Cl 0.79 -3.22 -2.27; B 0.30 -1.51 -2.25; Cl -1.49 -1.31 -1.38; Cl 0.31 -0.63 -3.80"}, {"saddle_between": "an intermediate with both the old and the new bonds and the product, by descents in DFT", "imaginary_mode_cm-1": "190i", "enthalpy_over_the_free_reactants_at_298_K_kJ_mol": {"ωB97M-V": 62.8, "PW6B95-D3(BJ)": 46.2, "PBE0-D3(BJ)": 46.4, "r²SCAN-D4": 34.5, "CCSD(T)": 65.8, "range": "31.3 kJ/mol, 61% of their mean size", "signs": "agree"}, "of_which_zero_point_kJ_mol": 2.4, "entropy_at_298_K_J_mol_K": -172.1, "parting": ["B–Cl 2.26 Å, order 0.42"], "forming": ["Cr–Cl 2.32 Å, order 0.90", "B–O 1.43 Å, order 0.96"], "charge_on_the_first_reactants_atoms_e": 0.06, "structure_Å": "Cr 0.00 0.00 0.00; Cl 0.08 -0.52 2.05; Cl -1.01 -1.85 -0.51; O 1.36 -0.27 -0.59; O -0.02 1.69 0.21; Cl -2.54 2.47 0.89; B -1.14 2.48 -0.19; Cl -1.48 0.76 -1.62; Cl -0.80 3.90 -1.16"}], "lowest_complexes_found": [{"what": "an intermediate with both the old and the new bonds", "enthalpy_over_the_free_reactants_at_298_K_kJ_mol": {"ωB97M-V": 65.6, "PW6B95-D3(BJ)": 49.5, "PBE0-D3(BJ)": 48.3, "r²SCAN-D4": 38.5, "range": "27.1 kJ/mol, 54% of their mean size", "signs": "agree"}, "entropy_at_298_K_J_mol_K": -163.9, "parting": ["B–Cl 2.05 Å, order 0.62"], "forming": ["Cr–Cl 2.36 Å, order 0.82", "B–O 1.46 Å, order 0.89"], "charge_on_the_first_reactants_atoms_e": 0.08}]}], "rates": {"°C": [100, 200, 300, 400], "log10_rate_constant_cm3_per_molecule_and_s": {"ωB97M-V": [-25.0, -22.9, -21.6, -20.6], "PW6B95-D3(BJ)": [-22.8, -21.2, -20.1, -19.3], "PBE0-D3(BJ)": [-22.7, -21.1, -20.1, -19.3], "r²SCAN-D4": [-21.3, -20.0, -19.1, -18.5], "CCSD(T)": [-25.4, -23.2, -21.8, -20.8], "range": [4.1, 3.2, 2.7, 2.3]}, "ωB97M-V_log10_chance_per_collision": [-15.4, -13.4, -12.1, -11.1], "ωB97M-V_limited_at_300_°C_by": "a saddle", "ωB97M-V_tunnelling_factor_at_the_highest_saddle": [1.0, 1.0, 1.0, 1.0]}, "doubts": ["A single product has to lose its energy in collisions, so at a reactor's low pressure the rate can be far lower, or the product may fall apart in another way.", "Some of these results are doubtful; see the notes after them."], "notes_on_the_results": {"doubts": ["On the potential the singlet saddle's descent towards the reactants stops in a strained form, about 24 kJ/mol over them. The way between the two wasn't sought, so the barrier may be higher."]}, "run_times": ["search over shapes, conformers and spins, with the learned potential OrbMol-v2, 3 runs (4 to 9 atoms): 11 to 38 s each on 4 vCPUs (AMD EPYC, Intel Xeon).", "ωB97X-D3(BJ) relaxations and vibrations, and single points in four functionals, in PySCF, 2 runs (5 atoms): 191 to 1,545 s each on 8 vCPUs (AMD EPYC, Intel Xeon).", "ωB97X-D3(BJ) relaxations and vibrations, and single points in four functionals, in PySCF (4 atoms): 66 s on 4 vCPUs (AMD EPYC).", "ωB97X-D3(BJ) relaxations and vibrations, and single points in four functionals, in PySCF, 2 runs (9 atoms): 642 to 1,109 s each on 16 vCPUs (AMD EPYC).", "search for a reaction's path, with the learned potential OrbMol-v2, 2 runs (9 atoms): 175 to 328 s each on 16 vCPUs (AMD EPYC).", "ωB97X-D3(BJ) saddle search and vibrations, and single points in four functionals, in PySCF, 2 runs (9 atoms): 2,353 to 2,422 s each on 16 vCPUs (AMD EPYC, Intel Xeon).", "ωB97X-D3(BJ) relaxation of a complex, its vibrations, and single points in four functionals, in PySCF (9 atoms): 929 s on 16 vCPUs (AMD EPYC).", "CCSD(T) in a triple-zeta basis, and MP2 in that and a quadruple-zeta one, in PySCF, 3 runs (9 atoms): 6,457 to 6,898 s each on 16 vCPUs (AMD EPYC, Intel Xeon).", "CCSD(T) in a triple-zeta basis, and MP2 in that and a quadruple-zeta one, in PySCF (5 atoms): 278 s on 8 vCPUs (AMD EPYC).", "CCSD(T) in a triple-zeta basis, and MP2 in that and a quadruple-zeta one, in PySCF (4 atoms): 63 s on 4 vCPUs (AMD EPYC)."]}